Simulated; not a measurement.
{"formula": "Au4Al3Sn", "space_group": "Pmm2", "property": "Bader charges", "method": {"name": "r²SCAN, with Bader's analysis of the density", "program": "our DFT code", "known_error": "In our tests on over 100 crystals, our DFT code's and VASP's mean charges of an element differed by 0.01 e in the median, and by about 0.3 e at most, in perchlorates, where our DFT code's match a calculation with all the electrons."}, "notes": ["Sites are numbered by element in the order of the structure's list, and are given only where an element's atoms differ by 0.05 e or more.", "A Bader charge is not an oxidation state: in a salt it's usually smaller, and in an alloy it also counts how the atoms share the space.", "Our own script averages the atoms' charges, and gives any maximum of the density on a bond between two like atoms of a non-metal or metalloid to those atoms.", "Electrons between the atoms, as in an electride, count as an atom's unless the density has a maximum there.", "The values leave out spin–orbit coupling."], "values": {"mean_charges_e": {"Au": -1.5, "Al": 1.73, "Sn": 0.8}, "charges_of_unlike_sites_e": {"Au1": -1.03, "Au2": -1.63, "Au3": -1.75, "Au4": -1.59, "Al1": 1.57, "Al2": 1.85, "Al3": 1.77}, "mean_basin_volumes_Å3": {"Au": 25.5, "Al": 8.5, "Sn": 18.1}}, "structure": {"cell": {"a": 3.382, "b": 4.177, "c": 10.303}, "sites": [["Au", "1a", 0, 0, 0], ["Au", "1b", 0, 0.5, 0.1988], ["Au", "1c", 0.5, 0, 0.4858], ["Au", "1d", 0.5, 0.5, 0.6691], ["Al", "1a", 0, 0, 0.7231], ["Al", "1b", 0, 0.5, 0.4448], ["Al", "1c", 0.5, 0, 0.2391], ["Sn", "1d", 0.5, 0.5, 0.9308]], "relaxed_in": "r²SCAN", "starting_structure": "a guess, made by putting other elements into another crystal's structure, and relaxing or resizing it with learned potentials"}, "ground_state": {"method": "r²SCAN", "program": "our DFT code", "energy_above_hull_meV_per_atom": 102, "magnetic_order": "none"}, "run_times": {"this_property": ["Our DFT code, r²SCAN single point with Bader charges (8 atoms, 594 k-points): 82 s on 4 vCPUs (Intel Xeon)."]}}